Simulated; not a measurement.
{"property": "local vibrational modes of a defect", "host": "cubic BN", "formula": "BN", "defect": "an interstitial B", "symbol": "B_i", "charge": "0", "space_group_of_the_host": "F-43m", "series": ["Local modes of an interstitial atom in cubic BN", "Local modes of B_i in cubic BN, by charge", "Local modes of B_i(0) across hosts"], "method": "Every value is calculated by DFT, and not measured, in the plane-wave PAW program VASP 6.6.1, and is in the meta-GGA r²SCAN unless it's under another method's name. The cell has 96 sites, on the lattice of r²SCAN in our DFT code, with one mean-value k-point, a cutoff of 500 eV and the PAW files B_GW and N_GW_new. Each run began with a rough one in PBEsol. The form and spin that it starts from were the lowest at this charge in HSE06, in a search of many sites, shapes and spins in our DFT code, in which this charge is stable for some Fermi levels. That leaves out states whose carrier spreads into the host's bands. Such a search misses a lower form in about 4% of cases. r²SCAN relaxed that start, and moved the light atom (B#1) by ±0.02 Å along three axes. The other force constants began as the perfect supercell's in r²SCAN, with guessed springs for new bonds. Those that a local mode needs were then calculated, by further moves along it, until at least 95% of it lay along calculated moves. That analysis is by our own code. To compare methods, the screened hybrid HSE06 and the GGAs PBEsol and RPBE were each set to relax the defect in that cell, and to move it there along the highest of those modes, up to three (only the highest of a degenerate set), allowing for a small change in their shape. All keep that one lattice. Each method's own would change its values. There is no dispersion term, spin–orbit coupling, temperature or zero-point expansion of the lattice.", "lab_check": "For modes of heavier atoms, r²SCAN passed a check against 45 measured lines in semiconductors, with none in an oxide. It found no mode for one. Its harmonic values of the rest were 2.0% off on average and 9% at worst, and its changes between defects in one host were 8% off, with the right sign in 269 of the 270 that were over 3%. HSE06 was about 2% off, and PBEsol and RPBE 3 to 4% too low. Over both H and heavier atoms, 45 isotope shifts were 4.6% off. Most of the measured lines were read in abstracts, reviews and tables, and no mode in a gap of the host's bands was among them.", "known_error": "In 95 defects in oxides, nitrides and other crystals with wide gaps, a cell of about twice this size changed local modes by 0.5% on average and 2.6% at most, but for one that relaxed otherwise. A 2×2×2 k-mesh changed those of about 120 defects by 0.2% on average and 3% at most. Harder PAW files at 950 eV changed 115 defects' modes by 0.5% on average and 7% at most. Moving every atom changed three defects' by at most 0.2%. A mode near a band's edge can count as local in one cell and not in another, and one can be missed if it's weakly localised, above all in a gap, or if it lies mostly on a displaced neighbour. Under 1,000 cm⁻¹ HSE06's values, which come from its forces, are now and then rough. ", "definitions": "A local mode here lies outside the perfect crystal's phonon bands (over 1% above their top, or in a gap and 2.5% clear of them), and has at least 30% of its kinetic energy on the light atoms and their neighbours. The defect's other atoms may have modes of their own, which are given apart, and only where they were calculated and lie over 2% above the bands. The point group is that of the atoms within about 3 Å of the defect, to 0.05 Å. Modes that it makes degenerate are given as one, at their mean, since the cell's shape and its k-points can split them, and can lower the point group too. Wavenumbers are harmonic unless they're called anharmonic, and are for each element's commonest isotope. Whether a mode shows in infrared absorption or Raman scattering isn't calculated. A light atom's force constants and own wavenumbers are with every other atom held, along its three principal axes, and aren't lines of a spectrum. Its quartiles are those of the wavenumbers among which its kinetic energy along that axis is shared once all atoms move. Inside the host's bands these are rough, since they rest mostly on the perfect crystal's force constants, and are no sharp lines. A small v is a vacancy.", "structure_in_r²SCAN": {"shape": "One B lies 0.58 Å from a 4-fold site of N, with 1 N at 1.27 Å and 2 B at 1.54 to 1.55 Å. Of the host's other atoms, these have drawn apart: N–B from 1.56 to 2.31 Å and N–B from 1.56 to 2.32 Å.", "point_group": "C2v", "atoms_Å": {"B#1": "0.000 0.000 0.000", "N#2": "-1.274 0.000 0.005", "B#3": "0.529 1.025 -1.027", "B#4": "0.524 -1.028 1.029", "B#5": "-1.700 0.962 0.963", "B#6": "-1.699 -0.959 -0.958"}, "largest_force_left_eV/Å": 0.008}, "electrons_in_r²SCAN": {"net_spin_μB": 1, "moments_in_the_atoms'_spheres_μB": {"B#1": 0.09, "N#2": 0.4, "B#3": 0.13, "B#4": 0.14}, "least_gap_within_one_spin_at_the_k_point_eV": 3.18, "energies_of_other_net_spins_above_it_unrelaxed_eV": {"3 μB": 4.19}}, "top_of_the_host's_phonon_bands_in_r²SCAN": "1312 cm⁻¹, from the force constants of a perfect cell of 216 sites. Those lack the long-range field of the longest longitudinal optical waves, which may lie higher, or in a gap. Without that field a gap among the optical bands can also close, and a mode in it then isn't listed.", "local_modes": [{"r²SCAN_wavenumber_cm⁻¹": 1801, "degeneracy": 1, "lies": "37% above the host's phonon bands", "motion": "It mainly stretches N#2–B#1.", "shares_of_its_kinetic_energy": {"B#1": 0.54, "N#2": 0.45}, "moves_for_a_longest_of_1": {"B#1": "1.00 0.00 -0.01", "N#2": "-0.80 0.00 0.01", "B#3": "0.00 -0.04 0.04", "B#4": "0.01 0.04 -0.04"}, "changes_of_bonds_with_those_moves": {"B#1–N#2": 1.8, "B#1–B#3": -0.41, "B#1–B#4": -0.38}, "direction_of_B#1's_move": "0° from a ⟨100⟩ direction", "isotopes_in_r²SCAN": [{"change": "¹⁰B in place of ¹¹B at B#1", "wavenumber_cm⁻¹": 1849, "shift_cm⁻¹": 48.4}, {"change": "¹⁵N in place of ¹⁴N at N#2", "wavenumber_cm⁻¹": 1774, "shift_cm⁻¹": -26.8}], "by_method_cm⁻¹": {"r²SCAN": 1801, "HSE06": 1810, "PBEsol": 1761, "RPBE": 1765}, "methods'_range_as_%_of_their_mean": 2.8}, {"r²SCAN_wavenumber_cm⁻¹": 1368, "degeneracy": 1, "lies": "4% above the host's phonon bands, but so near them that the longest longitudinal optical waves, which the cell lacks, may reach it", "motion": "It's mostly a motion of other atoms, with under a tenth of its kinetic energy on B#1.", "shares_of_its_kinetic_energy": {"N#2": 0.43, "B#5": 0.22, "B#6": 0.21}, "moves_for_a_longest_of_1": {"B#1": "-0.01 -0.05 0.08", "N#2": "0.00 0.70 0.71", "B#3": "0.03 0.07 -0.03", "B#4": "-0.03 0.06 -0.03", "B#5": "0.29 -0.53 -0.52", "B#6": "-0.29 -0.51 -0.52"}, "changes_of_bonds_with_those_moves": {"B#1–B#3": 0.17, "B#1–B#4": -0.15}, "by_method_cm⁻¹": {"r²SCAN": 1368, "HSE06": 1376, "PBEsol": 1358, "RPBE": 1360}, "methods'_range_as_%_of_their_mean": 1.3}, {"r²SCAN_wavenumber_cm⁻¹": 1361, "degeneracy": 1, "lies": "4% above the host's phonon bands, but so near them that the longest longitudinal optical waves, which the cell lacks, may reach it", "shares_of_its_kinetic_energy": {"B#1": 0.44, "B#3": 0.26, "B#4": 0.23}, "moves_for_a_longest_of_1": {"B#1": "0.00 -0.71 0.71", "N#2": "-0.01 -0.11 0.01", "B#3": "0.32 0.48 -0.49", "B#4": "-0.30 0.46 -0.47", "B#5": "-0.03 0.04 0.07"}, "changes_of_bonds_with_those_moves": {"B#1–B#3": 1.7, "B#1–B#4": -1.66}, "direction_of_B#1's_move": "0° from a ⟨110⟩ direction", "isotopes_in_r²SCAN": [{"change": "¹⁰B in place of ¹¹B at B#1", "wavenumber_cm⁻¹": 1391, "shift_cm⁻¹": 30.7}], "by_method_cm⁻¹": {"r²SCAN": 1361, "HSE06": 1359, "PBEsol": 1328, "RPBE": 1346}, "methods'_range_as_%_of_their_mean": 2.4}], "light_atoms_in_r²SCAN": [{"atom": "B#1", "neighbours_Å": {"N#2": 1.274, "B#3": 1.545, "B#4": 1.546}, "principal_axes": [{"axis": "-1.00 0.00 0.01", "force_constant_eV/Å²": 78.8, "own_wavenumber_cm⁻¹": 1395, "quartiles_cm⁻¹": [560, 1800, 1800]}, {"axis": "-0.01 0.71 -0.71", "force_constant_eV/Å²": 42.8, "own_wavenumber_cm⁻¹": 1028, "quartiles_cm⁻¹": [450, 960, 1360]}, {"axis": "0.00 0.71 0.71", "force_constant_eV/Å²": 11.1, "own_wavenumber_cm⁻¹": 524, "quartiles_cm⁻¹": [370, 480, 550]}]}], "bonds_by_method_Å": {"B#1–N#2": {"r²SCAN": 1.274, "HSE06": 1.274, "PBEsol": 1.283, "RPBE": 1.283}}, "host_crystal": {"primitive_cell_Å": ["1.8049 -1.8049 0.0000", "-1.8049 0.0000 -1.8049", "1.8049 1.8049 0.0000"], "supercell_matrices": {"96 sites": [[2, -2, 0], [4, 3, 3], [-2, 1, 3]]}}, "run_times": ["r²SCAN relaxation, force constants and local modes, in VASP, in the small cell (97 atoms): 1,796 s on 16 vCPUs (Intel Xeon).", "HSE06 relaxation and displacements, in VASP, in the small cell (97 atoms): 1,218 s on 32 vCPUs (Intel Xeon).", "PBEsol relaxation and displacements, in VASP, in the small cell (97 atoms): 638 s on 16 vCPUs (AMD EPYC).", "RPBE relaxation and displacements, in VASP, in the small cell (97 atoms): 498 s on 16 vCPUs (Intel Xeon).", "r²SCAN single point at another spin, in VASP, in the small cell (97 atoms): 87 s on 16 vCPUs (AMD EPYC)."]}